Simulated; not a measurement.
{"series": "Clusters of 5 atoms on monolayer 1T-SnS₂", "what_changes": "the metal", "about": "These values are gathered from the members' own records, and the series may have further members that aren't given here. A pair of members is compared in the methods that have both. The methods disagree on it if two put it in opposite orders, each by more than any stated margin, and it's otherwise too close to tell if one is within that margin. Signs are counted likewise. A percentage is null where the mean size is within the margin. Agreement between methods doesn't show that they're right.", "quantities": [{"quantity": "binding per atom, against lone adatoms, in eV", "methods_and_checks": ["Slab DFT in our DFT code, on the lowest flat and heaped clusters that a search with learned potentials and DFT found. Each semilocal method relaxed those, and any hybrid's or VASP's values are single points. A positive binding is a gain. One that breaks or much stretches a bond of the slab counts as reacted, and is used only where no other was found, or where most clusters react. A cluster is heaped if an atom sits on top of others, or stands over 1.2 Å above one and clearly further from the slab, so an upright one counts. Any other is called flat, and can be tilted, puckered or even three-dimensional. Either may be a saddle. This method missed our own marks against measurements. In r²SCAN+rVV10, dimers' binding on metals had a median error of 47% (0.09 eV; always guessing the measured median gives 34%), too strong in 6 of 14, with the right sign in 10 of 11 changes over 0.1 eV. Lone atoms' binding, nearly all on metals, had a median error of 26% (0.53 eV; always guessing the measured median gives 15%), too strong in 21 of 26, with the right sign in 48 of 62 changes over 0.1 eV. Whether the flat cluster of six is the lower gave the observed wetting in 50 of 59 pairs, and wrongly said 'wets' in 9 and 'does not wet' in 0, while guessing that metals alone are wetted gets 50. No nitride, silica or passivated face was among these. The search can miss a form's lowest cluster, and the slab, its mesh or a sheet's cell can be too small. A search of twice the effort from another seed, on 25 random pairs whose surface mostly stays intact, ended over 0.1 eV lower for 8 of 129 structures and as much higher for 1 (by at most 1.2 eV, or 11% of that one's binding against free atoms). It found 6 forms that the first hadn't, and missed 3. With a denser mesh (and a metal one layer thicker) or a wider sheet, the binding per atom of 12 clusters of four against free atoms moved by at most 0.09 eV (2%). Heaped less flat moved by at most 0.11 eV (10% of its mean size), but for one case whose new search missed the lowest heap, by 2.0 eV."], "members": [{"member": "Ag", "r²SCAN+rVV10": 0.31, "PBEsol": 0.19, "rev-vdW-DF2": 0.19}, {"member": "Al", "note": "A reacted structure lies 7.0 eV lower in r²SCAN+rVV10. Its own record lists doubts.", "r²SCAN+rVV10": 0.38, "PBEsol": 0.15, "rev-vdW-DF2": 0.13}, {"member": "Au", "note": "Its flat form's atoms differ in height by 1.1 Å, so that form isn't a level layer. Its own record lists doubts.", "r²SCAN+rVV10": 0.99, "PBEsol": 0.72, "rev-vdW-DF2": 0.75}, {"member": "Bi", "note": "Its own record lists doubts.", "r²SCAN+rVV10": 1.27, "PBEsol": 0.86}, {"member": "Cu", "note": "Its flat form's atoms differ in height by 1.7 Å, so that form isn't a level layer. A reacted structure lies 3.0 eV lower in r²SCAN+rVV10. Its own record lists doubts.", "r²SCAN+rVV10": -0.25, "PBEsol": -0.3, "rev-vdW-DF2": -0.25}, {"member": "In", "note": "Its own record lists doubts.", "r²SCAN+rVV10": -0.17, "PBEsol": -0.19, "rev-vdW-DF2": -0.23}, {"member": "Pd", "note": "Its flat form's atoms differ in height by 1.1 Å, so that form isn't a level layer. A reacted structure lies 1.7 eV lower in r²SCAN+rVV10. Its own record lists doubts.", "r²SCAN+rVV10": -0.24, "PBEsol": -0.26, "rev-vdW-DF2": -0.23}, {"member": "Ru", "note": "Its flat form's atoms differ in height by 1.8 Å, so that form isn't a level layer. A reacted structure lies 3.8 eV lower in r²SCAN+rVV10. Its own record lists doubts.", "r²SCAN+rVV10": -0.12, "rev-vdW-DF2": -0.3}, {"member": "Sb", "r²SCAN+rVV10": 1.55, "PBEsol": 1.13, "rev-vdW-DF2": 1.06}, {"member": "Sn", "note": "Its own record lists doubts.", "r²SCAN+rVV10": 0.4, "PBEsol": 0.09, "rev-vdW-DF2": 0.03}, {"member": "Zn", "note": "Its flat form's atoms differ in height by 1.2 Å, so that form isn't a level layer. A reacted structure lies 0.4 eV lower in r²SCAN+rVV10. Its own record lists doubts.", "r²SCAN+rVV10": 0.39, "PBEsol": 0.2, "rev-vdW-DF2": 0.18}], "agreement": {"margin": 0.04, "all methods": {"on_each_member's_sign": {"agree": 10, "disagree": 0, "too_close_to_tell": 1}, "on_each_pair's_order": {"agree": 42, "disagree": 5, "too_close_to_tell": 7}}, "PBEsol against r²SCAN+rVV10": {"on_each_member's_sign": {"agree": 10, "disagree": 0}, "on_each_pair's_order": {"agree": 38, "disagree": 1, "too_close_to_tell": 6}, "mean_difference": -0.204, "mean_absolute_difference_as_percent_of_the_mean_size": 34.3, "mean_absolute_difference_in_changes_between_members_as_percent_of_their_mean_size": 24.7}, "rev-vdW-DF2 against r²SCAN+rVV10": {"on_each_member's_sign": {"agree": 9, "disagree": 0, "too_close_to_tell": 1}, "on_each_pair's_order": {"agree": 33, "disagree": 5, "too_close_to_tell": 7}, "mean_difference": -0.191, "mean_absolute_difference_as_percent_of_the_mean_size": 40.2, "mean_absolute_difference_in_changes_between_members_as_percent_of_their_mean_size": 28.8}}}, {"quantity": "energy per atom over the bulk metal, in eV", "methods_and_checks": ["Slab DFT in our DFT code, on the lowest flat and heaped clusters that a search with learned potentials and DFT found. Each semilocal method relaxed those, and any hybrid's or VASP's values are single points. A positive binding is a gain. One that breaks or much stretches a bond of the slab counts as reacted, and is used only where no other was found, or where most clusters react. A cluster is heaped if an atom sits on top of others, or stands over 1.2 Å above one and clearly further from the slab, so an upright one counts. Any other is called flat, and can be tilted, puckered or even three-dimensional. Either may be a saddle. This method missed our own marks against measurements. In r²SCAN+rVV10, dimers' binding on metals had a median error of 47% (0.09 eV; always guessing the measured median gives 34%), too strong in 6 of 14, with the right sign in 10 of 11 changes over 0.1 eV. Lone atoms' binding, nearly all on metals, had a median error of 26% (0.53 eV; always guessing the measured median gives 15%), too strong in 21 of 26, with the right sign in 48 of 62 changes over 0.1 eV. Whether the flat cluster of six is the lower gave the observed wetting in 50 of 59 pairs, and wrongly said 'wets' in 9 and 'does not wet' in 0, while guessing that metals alone are wetted gets 50. No nitride, silica or passivated face was among these. The search can miss a form's lowest cluster, and the slab, its mesh or a sheet's cell can be too small. A search of twice the effort from another seed, on 25 random pairs whose surface mostly stays intact, ended over 0.1 eV lower for 8 of 129 structures and as much higher for 1 (by at most 1.2 eV, or 11% of that one's binding against free atoms). It found 6 forms that the first hadn't, and missed 3. With a denser mesh (and a metal one layer thicker) or a wider sheet, the binding per atom of 12 clusters of four against free atoms moved by at most 0.09 eV (2%). Heaped less flat moved by at most 0.11 eV (10% of its mean size), but for one case whose new search missed the lowest heap, by 2.0 eV."], "members": [{"member": "Ag", "r²SCAN+rVV10": 1.1, "PBEsol": 0.96, "rev-vdW-DF2": 0.87}, {"member": "Al", "note": "A reacted structure lies 7.0 eV lower in r²SCAN+rVV10. Its own record lists doubts.", "r²SCAN+rVV10": 0.93, "PBEsol": 0.76, "rev-vdW-DF2": 0.5}, {"member": "Au", "note": "Its flat form's atoms differ in height by 1.1 Å, so that form isn't a level layer. Its own record lists doubts.", "r²SCAN+rVV10": 1.29, "PBEsol": 1.14, "rev-vdW-DF2": 1.03}, {"member": "Cu", "note": "Its flat form's atoms differ in height by 1.7 Å, so that form isn't a level layer. A reacted structure lies 3.0 eV lower in r²SCAN+rVV10. Its own record lists doubts.", "r²SCAN+rVV10": 1.21, "PBEsol": 1.02, "rev-vdW-DF2": 0.92}, {"member": "Pd", "note": "Its flat form's atoms differ in height by 1.1 Å, so that form isn't a level layer. A reacted structure lies 1.7 eV lower in r²SCAN+rVV10. Its own record lists doubts.", "r²SCAN+rVV10": 1.09, "PBEsol": 0.83, "rev-vdW-DF2": 0.84}, {"member": "Ru", "note": "Its flat form's atoms differ in height by 1.8 Å, so that form isn't a level layer. A reacted structure lies 3.8 eV lower in r²SCAN+rVV10. Its own record lists doubts.", "r²SCAN+rVV10": 1.99, "rev-vdW-DF2": 1.8}, {"member": "Zn", "note": "Its flat form's atoms differ in height by 1.2 Å, so that form isn't a level layer. A reacted structure lies 0.4 eV lower in r²SCAN+rVV10. Its own record lists doubts.", "r²SCAN+rVV10": 0.85, "PBEsol": 0.68, "rev-vdW-DF2": 0.53}], "agreement": {"margin": 0.04, "all methods": {"on_each_member's_sign": {"agree": 7, "disagree": 0}, "on_each_pair's_order": {"agree": 19, "disagree": 0, "too_close_to_tell": 2}}, "rev-vdW-DF2 against r²SCAN+rVV10": {"on_each_member's_sign": {"agree": 7, "disagree": 0}, "on_each_pair's_order": {"agree": 19, "disagree": 0, "too_close_to_tell": 2}, "mean_difference": -0.281, "mean_absolute_difference_as_percent_of_the_mean_size": 23.3, "mean_absolute_difference_in_changes_between_members_as_percent_of_their_mean_size": 22.1}, "PBEsol against r²SCAN+rVV10": {"on_each_member's_sign": {"agree": 6, "disagree": 0}, "on_each_pair's_order": {"agree": 14, "disagree": 0, "too_close_to_tell": 1}, "mean_difference": -0.18, "mean_absolute_difference_as_percent_of_the_mean_size": 16.7, "mean_absolute_difference_in_changes_between_members_as_percent_of_their_mean_size": 23.6}}}, {"quantity": "heaped less flat, for the whole cluster (positive if flat is lower), in eV", "methods_and_checks": ["Slab DFT in our DFT code, on the lowest flat and heaped clusters that a search with learned potentials and DFT found. Each semilocal method relaxed those, and any hybrid's or VASP's values are single points. A positive binding is a gain. One that breaks or much stretches a bond of the slab counts as reacted, and is used only where no other was found, or where most clusters react. A cluster is heaped if an atom sits on top of others, or stands over 1.2 Å above one and clearly further from the slab, so an upright one counts. Any other is called flat, and can be tilted, puckered or even three-dimensional. Either may be a saddle. This method missed our own marks against measurements. In r²SCAN+rVV10, dimers' binding on metals had a median error of 47% (0.09 eV; always guessing the measured median gives 34%), too strong in 6 of 14, with the right sign in 10 of 11 changes over 0.1 eV. Lone atoms' binding, nearly all on metals, had a median error of 26% (0.53 eV; always guessing the measured median gives 15%), too strong in 21 of 26, with the right sign in 48 of 62 changes over 0.1 eV. Whether the flat cluster of six is the lower gave the observed wetting in 50 of 59 pairs, and wrongly said 'wets' in 9 and 'does not wet' in 0, while guessing that metals alone are wetted gets 50. No nitride, silica or passivated face was among these. The search can miss a form's lowest cluster, and the slab, its mesh or a sheet's cell can be too small. A search of twice the effort from another seed, on 25 random pairs whose surface mostly stays intact, ended over 0.1 eV lower for 8 of 129 structures and as much higher for 1 (by at most 1.2 eV, or 11% of that one's binding against free atoms). It found 6 forms that the first hadn't, and missed 3. With a denser mesh (and a metal one layer thicker) or a wider sheet, the binding per atom of 12 clusters of four against free atoms moved by at most 0.09 eV (2%). Heaped less flat moved by at most 0.11 eV (10% of its mean size), but for one case whose new search missed the lowest heap, by 2.0 eV."], "members": [{"member": "Al", "note": "A reacted structure lies 7.0 eV lower in r²SCAN+rVV10. Its own record lists doubts.", "r²SCAN+rVV10": -0.21, "PBEsol": -0.18, "rev-vdW-DF2": -0.24}, {"member": "Au", "note": "Its flat form's atoms differ in height by 1.1 Å, so that form isn't a level layer. Its own record lists doubts.", "r²SCAN+rVV10": -0.49, "PBEsol": -0.41, "rev-vdW-DF2": -0.46}, {"member": "Bi", "note": "Its own record lists doubts.", "r²SCAN+rVV10": -1.58, "PBEsol": -1.52, "rev-vdW-DF2": -1.38}, {"member": "Cu", "note": "Its flat form's atoms differ in height by 1.7 Å, so that form isn't a level layer. A reacted structure lies 3.0 eV lower in r²SCAN+rVV10. Its own record lists doubts.", "r²SCAN+rVV10": -0.34, "PBEsol": -0.42, "rev-vdW-DF2": -0.38}, {"member": "In", "note": "Its own record lists doubts.", "r²SCAN+rVV10": -0.04, "PBEsol": 0.09, "rev-vdW-DF2": 0.28}, {"member": "Pd", "note": "Its flat form's atoms differ in height by 1.1 Å, so that form isn't a level layer. A reacted structure lies 1.7 eV lower in r²SCAN+rVV10. Its own record lists doubts.", "r²SCAN+rVV10": 0.77}, {"member": "Sb", "r²SCAN+rVV10": -1.4, "rev-vdW-DF2": -1.39}, {"member": "Sn", "note": "Its own record lists doubts.", "r²SCAN+rVV10": 0.08, "PBEsol": 0.13, "rev-vdW-DF2": 0.28}, {"member": "Zn", "note": "Its flat form's atoms differ in height by 1.2 Å, so that form isn't a level layer. A reacted structure lies 0.4 eV lower in r²SCAN+rVV10. Its own record lists doubts.", "r²SCAN+rVV10": -0.02, "PBEsol": -0.05, "rev-vdW-DF2": 0.02}], "agreement": {"margin": 0.05, "all methods": {"on_each_member's_sign": {"agree": 6, "disagree": 0, "too_close_to_tell": 2}, "on_each_pair's_order": {"agree": 24, "disagree": 0, "too_close_to_tell": 4}}, "rev-vdW-DF2 against r²SCAN+rVV10": {"on_each_member's_sign": {"agree": 6, "disagree": 0, "too_close_to_tell": 2}, "on_each_pair's_order": {"agree": 25, "disagree": 0, "too_close_to_tell": 3}, "mean_difference": 0.0913, "mean_absolute_difference_as_percent_of_the_mean_size": 20.9, "mean_absolute_difference_in_changes_between_members_as_percent_of_their_mean_size": 21.3}, "PBEsol against r²SCAN+rVV10": {"on_each_member's_sign": {"agree": 5, "disagree": 0, "too_close_to_tell": 2}, "on_each_pair's_order": {"agree": 18, "disagree": 0, "too_close_to_tell": 3}, "mean_difference": 0.0343, "mean_absolute_difference_as_percent_of_the_mean_size": 16.7, "mean_absolute_difference_in_changes_between_members_as_percent_of_their_mean_size": 14.1}}}]}